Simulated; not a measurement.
{"film": "amorphous In–Ga–Zn oxide (In:Ga:Zn = 10:1:1)", "defect": "one H in an oxygen vacancy", "series": "Single H atoms in oxygen vacancies in amorphous In–Ga–Zn oxide (In:Ga:Zn = 10:1:1), from site to site", "method": "Plane-wave PAW DFT in our DFT code, at the one k-point (¼, ¼, ¼) and at the film's own fixed lattice. r²SCAN found the structures, with the middle of a smooth cutoff at 330 eV in the searches and then at 540 eV. HSE06, DD-PBE0 and HISS are single points at those structures, at 510 eV. DD-PBE0 has 1/ε∞ = 0.25 of exact exchange, by the film's calculated ε∞, and HISS is a double range-separated hybrid. An even number of electrons was relaxed without spin, and then tested for a lower magnetic state in r²SCAN, but in the hybrids only at saddles with a narrow gap. \"HSE06, relaxed\" is no single point, but has each structure converged again in HSE06. At each charge DFT relaxed starting structures about the site, and for a full shell that stayed there a learned potential proposed more. The lowest form at the site was taken, which needn't be the lowest in the cell. Where hops were searched, it then settled, step by step, into any lower minimum that it reaches with its electrons kept, either over less than 0.2 eV or, if that minimum is no hop away, by a way no higher than its lowest hop. Values are for the settled form unless they say otherwise. Only forms with the H on metal were searched, and a hydroxyl beside trapped electrons may lie lower. Further electrons count as the defect's if a metal within 4.2 Å of the H has a good share of them, so their trap may be a new bond beside it. Some starts at −1 moved metals or an O by 1 to 3 Å to make room for one, and how fast such a form arises is unknown. The learned potential followed up only the first round of those starts, and only where that gave a new or lower form. A hop moves an O or H by over 1.5 Å to another site, or changes what an H is bonded to. It keeps any trapped electrons at every minimum and saddle on its way, and in r²SCAN has a barrier back of at least 0.15 eV. Its barrier is r²SCAN's highest saddle over the start, with no zero-point energy or correction for images. Where it has several, those within 0.1 eV of that one were tested too, and some lower ones, as where its prefactor is large. Its rate adds the waiting time over any of them that lengthens the wait by a quarter or more in some method. An untested one may still be the slowest. A rate is along that one way, and counts no time in any minimum but the start. A hop's end may fall further. A single hop may be undone, so these aren't the activation energies of diffusion. Climbing-image nudged elastic bands (NEBs) ran towards the likeliest neighbouring minima. A saddle was sought at each hump, and any that converged was relaxed down both sides, until saddles, or NEBs with no hump, joined the two ends, or a few rounds had run. The lowest hops found are given, with each sort of end in turn. Rates are from harmonic transition-state theory with quantum modes and no thermal expansion, times Skodje and Truhlar's tunnelling factor for a parabolic barrier. A prefactor is one saddle's rate divided by exp(−barrier/kT), so it includes the zero-point energy, which the barrier leaves out. Every method's rate has r²SCAN's prefactor, in which any other mode within 15 cm⁻¹ of zero counts as 15. The modes are the whole cell's, at the lower cutoff. Structures and charges are r²SCAN's. In, Ga and Zn count as bonded to O within 2.65, 2.35 and 2.5 Å, and to H within 2.45, 2.2 and 2.25. A bond to O is broken or made if it passes that by 0.15 Å on both sides. Coordinates are in Å from the O, the vacant site, the H or the middle of two H.", "film's_making": "The film is modelled by 7 cubic, periodic and stoichiometric cells of 177 atoms, with no surface and no hydrogen of their own. A learned potential cooled each from a melt, at 30 K/ps from 1,900 to 700 K, at no pressure. Most compositions were cooled more slowly, but those like this one then tend to crystallise. 1 more of this film's cells was dropped for beginning to crystallise. r²SCAN relaxed the cells to zero pressure, though a cube keeps a shear stress of about 1 GPa, and aged them: it put a vacancy (neutral, and +2) or a proton at each O, or a hydride beside each metal atom, relaxed, undid that and relaxed again, and kept any form that was over 0.04 eV lower with no O–O or metal–metal bond. A wider search can still find lower ones. A sputtered or ALD film isn't made so, and its structure may differ.", "known_errors": "At 34 sites r²SCAN's search was repeated with twice the effort and another seed. Of their 50 lowest barriers, 37 stayed within 0.05 eV. The rest moved by a median of 24%, and three several-fold, mostly as the defect began in another form. At the full cutoff and with opposite finite differences, 12 hops' r²SCAN prefactors moved by 0.08 of a decade (root mean square; 20%), but the harmonic approximation itself wasn't tested. Converged again in cells eight times as large, in r²SCAN at the lower cutoff, 61 barriers moved by 0.10 eV (root mean square; 12% of their mean), and most where the defect rearranges the film widely. Nine more had saddles whose filled level lay over r²SCAN's conduction edge or within 0.3 eV of it, and at least four of those ionised. Even with their electrons kept at the defect, the nine fell by 25% on average (17% in HSE06 at those structures), and two by over 75%. At the same structures, 31 r²SCAN barriers differed in VASP by 0.05 eV (root mean square; 6%). Against the RPA at the same structures, 36 barriers of defects with H were on average 12% lower in r²SCAN, and 7 to 8% in HSE06 and DD-PBE0, while HISS's scattered by 12%. For 24 of bare vacancies, the root mean square difference was 5% in HSE06 and DD-PBE0, 10% in r²SCAN and 14% in HISS.", "lab_check": "We found no measured barrier or rate that is known to be this defect's, so these values are unchecked. Models of films' anneals and transistors' drift that were built on like calculations have missed their tests against measurements.", "cell": {"atoms": "In60 Ga6 Zn6 O105", "side_Å": 13.36, "film's_density_g/cm³": 6.57}, "site": "cell 4, site 130 (In2Ga), an O that was chosen at random, apart from its cell's others", "charges": [{"charge": "+1", "start": {"vacant_O_site_in_the_perfect_film": {"its_metals_(and_how_many_O_each_has)": "Ga at 1.87 Å (4 O), In at 2.19 Å (6 O), In at 2.31 Å (5 O)", "Bader_charge_e": -1.31, "electron's_potential_energy_over_the_mean_at_O_eV": 0.06}, "hydrogen_is": "H on metal", "hydrogen": [{"nearest_O_Å": 2.757, "its_metals": "Ga at 1.63 Å (3 O), In at 2.39 Å (5 O)", "Bader_charge_e": -0.47}]}, "search": "36 relaxations at neighbouring places, 20 NEBs and 30 saddles", "ionising": "It can give electrons to the conduction band, as it becomes a hydroxyl. In r²SCAN the lowest such way found has its top 1.68 eV over the start. That is only an upper bound, and has no rate, since the band lies well over its true edge at this k-point.", "hops": [{"hop": "from H on metal to a hydroxyl", "saddles_on_the_way": 1, "H_moves_Å": [2.0], "film's_change": {"furthest_move": "O by 0.35 Å"}, "saddle": {"its_unstable_mode_moves_most": "H", "hydrogen": [{"nearest_O_Å": 1.341, "next_O_Å": 2.85, "between_those_O_Å": 3.87, "nearest_O's_metals": "In at 2.15 Å (5 O), In at 2.23 Å (5 O), In at 2.30 Å (5 O)", "its_metals": "Ga at 1.87 Å (3 O)", "Bader_charge_e": 0.01}], "atoms_within_3.5_Å_of_the_moving_H_xyz": "H 0.00 0.00 0.00; O 0.79 0.75 -0.78; Ga -0.65 -1.42 1.02; In -0.52 0.20 -2.40; In 0.72 0.83 2.32; O 0.46 -1.20 2.54; In -0.04 2.82 -0.68; O -0.16 -2.95 0.18; O 0.84 2.60 1.26; In 2.94 1.13 -0.04; O -1.64 1.21 2.52; O 2.85 0.23 1.84; O -0.34 -1.78 -2.97", "imaginary_wavenumber_cm⁻¹": 1389}, "end": {"hydrogen_is": "a hydroxyl", "hydrogen": [{"nearest_O_Å": 0.977, "next_O_Å": 3.02, "between_those_O_Å": 3.86, "nearest_O's_metals": "In at 2.23 Å (5 O), In at 2.33 Å (5 O), In at 2.48 Å (5 O), In at 2.54 Å (6 O)", "Bader_charge_e": 0.51}], "trapped_electrons": {"of_the_highest_filled_level": "Ga with 3 O has 19% (and gains 0.65 e), In with 5 O has 13% (and gains 0.44 e)", "closest_of_those_metals": "Ga–In at 3.37 Å, against 3.49 in the perfect film"}}, "end_over_the_start_eV": {"r²SCAN": 0.84, "HSE06": 0.77, "DD-PBE0": 0.79, "HISS": 0.99, "HSE06, relaxed": 0.73}, "barrier_eV": {"r²SCAN": 1.24, "HSE06": 1.32, "DD-PBE0": 1.34, "HISS": 1.64, "HSE06, relaxed": 1.32}, "barrier's_range_across_methods": {"eV": 0.4, "percent_of_their_mean": 29}, "zero-point_change_eV": -0.1, "rates": {"100 °C": {"prefactor_THz": 3700.0, "log10_of_the_rate_per_second": {"r²SCAN": -1.1, "HSE06": -2.3, "DD-PBE0": -2.5, "HISS": -6.6, "HSE06, relaxed": -2.3}, "range_in_decades": 5.5, "H's_rate_over_D's": 4.3}, "250 °C": {"prefactor_THz": 950.0, "log10_of_the_rate_per_second": {"r²SCAN": 3.1, "HSE06": 2.2, "DD-PBE0": 2.1, "HISS": -0.8, "HSE06, relaxed": 2.3}, "range_in_decades": 3.9, "H's_rate_over_D's": 2.3}, "400 °C": {"prefactor_THz": 570.0, "log10_of_the_rate_per_second": {"r²SCAN": 5.5, "HSE06": 4.9, "DD-PBE0": 4.7, "HISS": 2.5, "HSE06, relaxed": 4.9}, "range_in_decades": 3.0, "H's_rate_over_D's": 1.9}}}, {"hop": "the O about the H rearrange", "saddles_on_the_way": 1, "H_moves_Å": [0.71], "film's_change": {"furthest_move": "O by 1.98 Å", "move_over_0.5_Å": "2 O", "bonds_broken": "1 Ga–O", "bonds_made": "1 In–O"}, "saddle": {"its_unstable_mode_moves_most": "O", "hydrogen": [{"nearest_O_Å": 2.612, "its_metals": "Ga at 1.59 Å (3 O), In at 2.41 Å (5 O)", "Bader_charge_e": -0.43}], "moving_O's_metals": "In at 1.99 Å (4 O), In at 2.01 Å (5 O)", "atoms_within_3.5_Å_of_the_moving_O_xyz": "O 0.00 0.00 0.00; In 0.36 1.27 1.49; In -1.13 -0.66 -1.53; H 2.36 -0.97 0.57; O -0.78 -2.51 -0.36; O 0.57 -0.61 -2.87; O 1.33 2.67 0.33; O -1.65 1.85 1.72; In 2.46 -0.44 -1.78; In -1.02 -2.48 1.64; Ga -3.02 0.74 0.88; O -1.71 1.10 -2.66; O -1.15 -0.91 3.02; O 1.56 0.51 3.02", "imaginary_wavenumber_cm⁻¹": 132}, "end": {"hydrogen_is": "H on metal", "hydrogen": [{"nearest_O_Å": 2.54, "its_metals": "Ga at 1.58 Å (3 O)", "Bader_charge_e": -0.43}]}, "end_over_the_start_eV": {"r²SCAN": 0.94, "HSE06": 1.02, "DD-PBE0": 1.02, "HISS": 1.09, "HSE06, relaxed": 1.03}, "barrier_eV": {"r²SCAN": 1.29, "HSE06": 1.36, "DD-PBE0": 1.36, "HISS": 1.42, "HSE06, relaxed": 1.36}, "barrier's_range_across_methods": {"eV": 0.13, "percent_of_their_mean": 9}, "zero-point_change_eV": -0.03, "rates": {"100 °C": {"prefactor_THz": 49.0, "log10_of_the_rate_per_second": {"r²SCAN": -3.8, "HSE06": -4.7, "DD-PBE0": -4.7, "HISS": -5.5, "HSE06, relaxed": -4.7}, "range_in_decades": 1.7, "H's_rate_over_D's": 0.9}, "250 °C": {"prefactor_THz": 50.0, "log10_of_the_rate_per_second": {"r²SCAN": 1.2, "HSE06": 0.6, "DD-PBE0": 0.6, "HISS": 0.0, "HSE06, relaxed": 0.6}, "range_in_decades": 1.2, "H's_rate_over_D's": 1.0}, "400 °C": {"prefactor_THz": 50.0, "log10_of_the_rate_per_second": {"r²SCAN": 4.0, "HSE06": 3.5, "DD-PBE0": 3.5, "HISS": 3.1, "HSE06, relaxed": 3.5}, "range_in_decades": 1.0, "H's_rate_over_D's": 1.0}}}, {"hop": "from H on metal to a hydroxyl", "saddles_on_the_way": 1, "H_moves_Å": [2.78], "film's_change": {"furthest_move": "O by 0.61 Å", "move_over_0.5_Å": "1 O", "bonds_broken": "1 In–O", "bonds_made": "1 In–O"}, "saddle": {"its_unstable_mode_moves_most": "H", "hydrogen": [{"nearest_O_Å": 1.434, "next_O_Å": 2.63, "between_those_O_Å": 3.09, "nearest_O's_metals": "In at 2.10 Å (6 O), In at 2.17 Å (6 O), In at 2.35 Å (5 O)", "its_metals": "Ga at 1.89 Å (3 O)", "Bader_charge_e": -0.02}], "atoms_within_3.5_Å_of_the_moving_H_xyz": "H 0.00 0.00 0.00; O -1.27 -0.58 -0.33; Ga 1.30 -0.27 1.34; O -0.10 -0.74 2.52; In -2.00 -0.50 1.64; In 1.61 1.39 -1.80; O 2.07 -1.76 0.64; O -2.18 1.77 0.44; In -2.08 1.25 -1.55; O -0.34 1.28 -2.73; O 1.87 -0.57 -2.49; Zn 0.03 -0.67 -3.32; In -0.86 2.93 1.58; In 2.29 -2.26 -1.37", "imaginary_wavenumber_cm⁻¹": 1408}, "end": {"hydrogen_is": "a hydroxyl", "hydrogen": [{"nearest_O_Å": 0.975, "next_O_Å": 2.2, "between_those_O_Å": 3.13, "nearest_O's_metals": "In at 2.11 Å (6 O), In at 2.15 Å (6 O)", "Bader_charge_e": 0.59}], "trapped_electrons": {"of_the_highest_filled_level": "Ga with 3 O has 20% (and gains 0.63 e), In with 5 O has 6% (and gains 0.20 e)", "closest_of_those_metals": "Ga–In at 3.68 Å, against 3.49 in the perfect film"}}, "end_over_the_start_eV": {"r²SCAN": 0.32, "HSE06": 0.43, "DD-PBE0": 0.48, "HISS": 0.86, "HSE06, relaxed": 0.37}, "barrier_eV": {"r²SCAN": 1.48, "HSE06": 1.59, "DD-PBE0": 1.6, "HISS": 1.9, "HSE06, relaxed": 1.59}, "barrier's_range_across_methods": {"eV": 0.42, "percent_of_their_mean": 26}, "zero-point_change_eV": -0.09, "rates": {"100 °C": {"prefactor_THz": 5400.0, "log10_of_the_rate_per_second": {"r²SCAN": -4.3, "HSE06": -5.7, "DD-PBE0": -5.9, "HISS": -9.9, "HSE06, relaxed": -5.7}, "range_in_decades": 5.6, "H's_rate_over_D's": 5.5}, "250 °C": {"prefactor_THz": 1100.0, "log10_of_the_rate_per_second": {"r²SCAN": 0.8, "HSE06": -0.3, "DD-PBE0": -0.4, "HISS": -3.3, "HSE06, relaxed": -0.2}, "range_in_decades": 4.0, "H's_rate_over_D's": 2.4}, "400 °C": {"prefactor_THz": 660.0, "log10_of_the_rate_per_second": {"r²SCAN": 3.7, "HSE06": 2.9, "DD-PBE0": 2.8, "HISS": 0.6, "HSE06, relaxed": 2.9}, "range_in_decades": 3.1, "H's_rate_over_D's": 1.9}}, "notes": ["At the end, in r²SCAN, the highest filled level lies over the conduction edge or within 0.3 eV of it, so in a larger cell the band may take its electrons."]}]}], "note_on_the_runs": "A run of rough relaxations has up to four, with the time of all and the steps of the longest.", "run_times": ["rough r²SCAN relaxations of a search, in our DFT code, 9 runs (177 atoms): 391 to 738 s each on 8 vCPUs (AMD EPYC).", "rough r²SCAN bands, with their saddles and descents, in our DFT code, 20 runs (177 atoms): 157 to 2,410 s each on 8 vCPUs (AMD EPYC).", "r²SCAN saddle search and single point, in our DFT code, 4 runs (177 atoms): 258 to 1,231 s each on 8 vCPUs (AMD EPYC).", "single points in HSE06, DD-PBE0, HISS, with the search for lower states, in our DFT code, 6 runs (177 atoms): 39 to 108 s each on one H200.", "HSE06 saddle search and single point, in our DFT code, 3 runs (177 atoms): 29 to 31 s each on one H200.", "r²SCAN relaxation and single point, in our DFT code, 3 runs (177 atoms): 207 to 635 s each on 8 vCPUs (AMD EPYC).", "HSE06 relaxation and single point, in our DFT code, 3 runs (177 atoms): 21 to 33 s each on one H200.", "the whole cell's rough r²SCAN force constants, by finite differences, in our DFT code, 4 runs (177 atoms): 194 to 217 s each on one H200."]}